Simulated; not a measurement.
{"material": "R3c BiAlO₃(11-20) on Fm-3m CaF₂(110)", "family": "junctions of semiconductors and insulators", "design": {"substrate": "CaF2", "film": "BiAlO3", "fit": 1}, "method": "One abrupt interface between two stoichiometric slabs in vacuum, at 0 K, with the film strained to the substrate. Indices are on the axes of each space group's standard setting. Each crystal was relaxed beforehand in r²SCAN+rVV10 in VASP. The learned potential PET-MAD ranked its faces and endings, and with D3 chose the arrangement, and but for magnetic metals and some other magnets set the film's thinning and inner displacements and each slab's far face, which DFT holds as they are. r²SCAN+rVV10 in our DFT code (PAW, 480 eV, dipole correction) relaxed up to 6 Å on each side of the interface, and the same atoms of each slab alone, for up to three pairs of endings. The values are those of the pair with the highest work of separation less the cost of its two cuts, which is the potential's less what the bare slabs gain in DFT. Band edges are those of the unstrained bulk crystals in HSE06, plus any spin–orbit shift, lined up by the atoms' potentials in each slab's middle, and followed to the interface along any field there. The spin–orbit shifts of BiAlO₃ are HSE06's own, on that build. They're how far the whole zone's edges move, against the mean potential, when the coupling is turned on.", "check_against_measurements": {"summary": "The valence offsets were compared with published measurements on 103 pairs, whatever face was measured, and the conduction offsets on 40, many of them derived from measured gaps. They were 0.91 and 0.93 eV off (root mean square). Half of the valence offsets were within 0.38 eV, but 19 missed by over 1 eV, and the worst by 3.9 eV. Sorted afterwards, those with a face that is said to be made neutral by a partly filled plane, or with a warning of a field, did no better than predicting no change, and those with a gap of over 6 eV were about 1.2 eV off. The work and the dipole are unchecked. About a fifth of the library was added after this comparison: most of its magnets, ordered alloys and semimetals, every crystal of over 24 atoms, and those with Pr, Nd or a noble gas.", "properties": {"valence offset": {"bar": "missed, with a mean error in a change of 0.92 eV, against a bar of 0.35 and 1.76 for predicting no change", "least_change_taken_as_resolved": "0.95 eV"}, "conduction offset": {"bar": "missed, with a mean error in a change of 0.70 eV, against a bar of 0.35 and 1.42 for predicting no change", "least_change_taken_as_resolved": "0.95 eV"}}}, "known_limit": "Our DFT code often warns that a k-mesh, which is shifted off Γ, lacks the crystal's symmetry. For 107 bulk crystals with that warning, the HSE06 gaps were within 0.1 eV of VASP's. Its effect on the slabs is untested.", "warnings": ["Nothing tests how far the two crystals would react in time, or whether this interface could be grown. Other faces, endings or oxygen contents can give very different values."], "caution": "Some of these results are doubtful; see the notes after them.", "substrate": {"formula": "CaF2", "space_group": "Fm-3m", "lattice_lengths_A": [5.427, 5.427, 5.427], "face": "(110)", "cells_in_the_ending": 1, "outer_planes_before_relaxing": "CaF₂, CaF₂ at 1.9 Å", "on_the_relaxed_bare_face": "each element's outermost atom lies at a depth of 0.0 Å for F and 0.2 Å for Ca", "hse06_gap_eV": 9.49, "r2scan_rvv10_gap_without_spin_orbit_coupling_eV": 7.94, "spin_orbit_coupling_included": false, "bare_ionisation_energy_eV": 8.77, "bare_electron_affinity_eV": -0.72}, "film": {"formula": "BiAlO3", "space_group": "R3c", "lattice_lengths_A": [5.351, 5.351, 13.242], "face": "(11-20)", "cells_in_the_ending": 1, "outer_planes_before_relaxing": "O₂, Bi₂Al₂O at 1.2 Å, O at 1.5 Å, O₄ at 2.6 Å (the cut goes through a plane of O₄, and leaves it partly filled, with O₂)", "on_the_relaxed_bare_face": "each element's outermost atom lies at a depth of 0.0 Å for O, 0.7 Å for Bi and 1.0 Å for Al", "note": "The lattice lengths are the unstrained crystal's, and the bare levels the strained film's.", "hse06_gap_eV": 3.56, "r2scan_rvv10_gap_without_spin_orbit_coupling_eV": 3.33, "spin_orbit_coupling_included": true, "bare_ionisation_energy_eV": 7.35, "bare_electron_affinity_eV": 3.79}, "fit": "1 cell of BiAlO₃(11-20) on 2 of CaF₂(110), with [1-10-1] along [001], in 41.6 Å² and 130 atoms; the film is strained by +1.4% and +0.4% in the plane and −0.4% along its normal", "values": {"valence_offset_eV": 2.94, "conduction_offset_eV": -2.99, "work_of_separation_J_per_m2": null, "shortest_distance_across_A": 2.26, "interface_dipole_eV": null, "alignment": "straddling (type I), with the lower conduction edge in BiAlO₃ and the higher valence edge in BiAlO₃"}, "standard_errors": {"work_of_separation_J_per_m2": null, "valence_offset_eV": 0.46, "conduction_offset_eV": 0.46, "interface_dipole_eV": null, "shortest_distance_across_A": 0.02}, "definitions": {"valence_offset_eV": "The film's valence edge less the substrate's.", "conduction_offset_eV": "The film's conduction edge less the substrate's.", "work_of_separation_J_per_m2": "The energy to part the interface into two relaxed slabs, with the film still strained.", "shortest_distance_across_A": "The shortest distance between an atom of the substrate and one of the film.", "interface_dipole_eV": "How far joining raises the film's levels against the substrate's, from where a common vacuum level puts them.", "standard_errors": "Rough allowances for tied endings, a field in a slab, charge in r²SCAN's bands or a semimetal's gap on the k-mesh. They aren't statistical, and leave out the method's own error."}, "search": ["CaF₂ ends, before relaxing and in one cell of its face, in CaF₂, CaF₂ at 1.9 Å", "BiAlO₃ ends, before relaxing and in one cell of its face, in O₂, Bi₂Al₂O at 1.2 Å, O at 1.5 Å, O₄ at 2.6 Å (the cut goes through a plane of O₄, and leaves it partly filled, with O₂)"], "other_endings": null, "bonding": "shortest distance across 2.26 Å (Bi–F, the film's atom first); contacts within 1.17 times their covalent radii and 0.7 Å of both atoms' shortest: Bi–F 2.4 per nm² at 2.26 Å, O–Ca 7.2 per nm² at 2.31–2.48 Å", "structure": {"cell_A": [[0.0, 5.427, 0.0], [-7.675, 0.0, 0.0], [0.0, 0.0, 51.2]], "symbols": "Ca F F Ca F F Ca F F Ca F F Ca F F Ca F F Ca F F Ca F F Ca F F Ca F F Ca F F Ca F F Ca F F Ca F F Ca F F Ca F F Ca F F Ca F F Ca F F Ca F F O O O Bi Bi Al Al O O O O O O Bi Bi Al Al O O O O O O Bi Bi Al Al O O O O O O Bi Bi Al Al O O O O O O Bi Bi Al Al O O O O O O Bi Bi Al Al O O O O O O Bi Bi Al Al O O O", "substrate_atoms": 60, "positions_from_the_learned_potential_A": [[-1.92, 2.71, 6.99], [-3.83, 4.0, 6.81], [-3.83, 1.43, 6.8], [-3.84, 5.43, 8.66], [-1.92, 1.35, 8.76], [-1.92, 4.08, 8.76], [-1.92, 2.71, 10.68], [-3.84, 4.07, 10.64], [-3.84, 1.35, 10.64], [-3.84, 0.0, 12.57], [-1.92, 1.36, 12.57], [-1.92, 4.07, 12.57], [-1.92, 2.71, 14.49], [-3.84, 4.07, 14.49], [-3.84, 1.36, 14.49], [-3.84, 0.0, 16.41], [-1.92, 1.36, 16.41], [-1.92, 4.07, 16.41], [-1.92, 2.71, 18.33], [-3.84, 4.07, 18.33], [-3.84, 1.36, 18.33], [-3.86, 5.42, 20.22], [-1.91, 1.36, 20.24], [-1.91, 4.09, 20.25], [-1.91, 2.72, 22.1], [-3.84, 4.05, 22.16], [-3.82, 1.35, 22.14], [-3.88, 0.01, 24.0], [-1.98, 1.47, 24.03], [-2.0, 4.03, 24.15], [-5.75, 2.71, 6.99], [-7.67, 4.0, 6.81], [-7.67, 1.43, 6.8], [-7.67, 5.43, 8.66], [-5.75, 1.35, 8.76], [-5.75, 4.08, 8.76], [-5.76, 2.71, 10.68], [-7.67, 4.07, 10.64], [-7.67, 1.35, 10.64], [0.0, 0.0, 12.57], [-5.76, 1.36, 12.57], [-5.76, 4.07, 12.57], [-5.76, 2.71, 14.49], [0.0, 4.07, 14.49], [-7.67, 1.36, 14.49], [-7.67, 0.0, 16.41], [-5.76, 1.36, 16.41], [-5.76, 4.07, 16.41], [-5.76, 2.71, 18.33], [-7.67, 4.07, 18.33], [0.0, 1.36, 18.33], [-7.66, 0.0, 20.24], [-5.76, 1.36, 20.28], [-5.77, 4.06, 20.29], [-5.76, 2.68, 22.26], [-7.66, 4.03, 22.23], [-0.02, 1.31, 22.21], [-7.58, 5.35, 24.13], [-5.72, 1.28, 24.1], [-5.66, 4.01, 24.26], [-3.94, 4.09, 44.23], [-0.21, 1.68, 44.4], [-5.74, 0.53, 43.4], [-6.18, 2.63, 43.53], [-2.3, 3.12, 43.34], [-0.27, 0.45, 43.11], [-4.0, 0.12, 43.13], [-2.05, 0.06, 43.09], [-3.86, 1.89, 42.24], [-7.5, 4.38, 42.11], [-7.56, 1.65, 41.8], [-4.06, 4.62, 41.59], [-2.0, 3.23, 40.88], [-2.23, 0.05, 40.51], [-6.08, 0.05, 40.63], [-3.98, 3.0, 40.64], [-0.12, 3.03, 40.62], [-5.84, 3.15, 40.38], [-0.18, 4.59, 39.44], [-3.71, 1.65, 39.38], [-3.67, 4.34, 39.13], [-0.18, 1.89, 39.12], [-5.85, 0.47, 38.14], [-6.08, 2.76, 37.93], [-2.24, 2.76, 37.94], [-0.14, 0.32, 37.93], [-3.98, 0.32, 37.94], [-2.01, 0.47, 37.73], [-4.01, 1.89, 36.75], [-7.56, 4.38, 36.67], [-7.56, 1.67, 36.53], [-4.01, 4.6, 36.45], [-2.01, 3.19, 35.47], [-2.24, 0.05, 35.27], [-6.08, 0.05, 35.28], [-3.98, 3.03, 35.27], [-0.14, 3.03, 35.27], [-5.85, 3.18, 35.07], [-0.18, 4.6, 34.09], [-3.72, 1.67, 34.01], [-3.72, 4.38, 33.87], [-0.18, 1.89, 33.79], [-5.85, 0.47, 32.81], [-6.08, 2.76, 32.6], [-2.24, 2.76, 32.61], [-0.14, 0.32, 32.61], [-3.98, 0.32, 32.61], [-2.01, 0.47, 32.4], [-4.04, 1.91, 31.43], [-7.5, 4.36, 31.38], [-7.53, 1.66, 31.19], [-4.05, 4.61, 31.12], [-2.0, 3.14, 30.25], [-2.24, 0.02, 29.97], [-6.04, 0.01, 30.06], [-3.93, 2.97, 29.82], [-0.16, 3.0, 29.89], [-5.84, 3.22, 29.59], [-0.26, 4.63, 28.86], [-3.75, 1.53, 28.74], [-3.54, 4.29, 28.49], [-0.15, 1.86, 28.39], [-5.84, 0.16, 27.37], [-6.39, 2.82, 27.01], [-2.04, 2.48, 26.04], [-7.64, 0.17, 27.38], [-4.11, 0.27, 27.58], [-0.22, 1.36, 25.98], [-3.2, 0.6, 26.15], [-0.22, 4.14, 26.29]], "relaxed_positions_A": [[-1.92, 2.71, 6.99], [-3.83, 4.0, 6.81], [-3.83, 1.43, 6.8], [-3.84, 5.43, 8.66], [-1.92, 1.35, 8.76], [-1.92, 4.08, 8.76], [-1.92, 2.71, 10.68], [-3.84, 4.07, 10.64], [-3.84, 1.35, 10.64], [-3.84, 0.0, 12.57], [-1.92, 1.36, 12.57], [-1.92, 4.07, 12.57], [-1.92, 2.71, 14.49], [-3.84, 4.07, 14.49], [-3.84, 1.36, 14.49], [-3.84, 0.0, 16.41], [-1.92, 1.36, 16.41], [-1.92, 4.07, 16.41], [-1.92, 2.71, 18.33], [-3.84, 4.07, 18.33], [-3.84, 1.36, 18.33], [-3.85, 5.43, 20.23], [-1.91, 1.36, 20.23], [-1.91, 4.09, 20.24], [-1.91, 2.73, 22.1], [-3.84, 4.06, 22.13], [-3.81, 1.36, 22.12], [-3.87, 0.0, 23.99], [-1.98, 1.48, 24.02], [-1.98, 4.05, 24.1], [-5.75, 2.71, 6.99], [-7.67, 4.0, 6.81], [-7.67, 1.43, 6.8], [-7.67, 5.43, 8.66], [-5.75, 1.35, 8.76], [-5.75, 4.08, 8.76], [-5.76, 2.71, 10.68], [-7.67, 4.07, 10.64], [-7.67, 1.35, 10.64], [0.0, 0.0, 12.57], [-5.76, 1.36, 12.57], [-5.76, 4.07, 12.57], [-5.76, 2.71, 14.49], [0.0, 4.07, 14.49], [-7.67, 1.36, 14.49], [-7.67, 0.0, 16.41], [-5.76, 1.36, 16.41], [-5.76, 4.07, 16.41], [-5.76, 2.71, 18.33], [-7.67, 4.07, 18.33], [0.0, 1.36, 18.33], [-7.66, 0.0, 20.25], [-5.76, 1.36, 20.26], [-5.76, 4.06, 20.26], [-5.75, 2.68, 22.25], [-7.66, 4.04, 22.2], [-0.03, 1.32, 22.19], [-7.59, 5.34, 24.12], [-5.72, 1.27, 24.05], [-5.66, 4.02, 24.21], [-3.96, 4.07, 44.22], [-0.23, 1.66, 44.39], [-5.76, 0.51, 43.39], [-6.2, 2.61, 43.52], [-2.32, 3.11, 43.33], [-0.29, 0.43, 43.1], [-4.02, 0.1, 43.12], [-2.08, 0.04, 43.07], [-3.88, 1.87, 42.23], [-7.53, 4.36, 42.1], [-7.59, 1.64, 41.79], [-4.08, 4.6, 41.58], [-2.02, 3.21, 40.87], [-2.26, 0.03, 40.49], [-6.1, 0.03, 40.62], [-4.0, 2.98, 40.63], [-0.15, 3.01, 40.61], [-5.86, 3.13, 40.37], [-0.2, 4.57, 39.43], [-3.74, 1.63, 39.37], [-3.69, 4.32, 39.12], [-0.2, 1.87, 39.1], [-5.87, 0.46, 38.13], [-6.1, 2.75, 37.92], [-2.26, 2.75, 37.93], [-0.17, 0.3, 37.92], [-4.0, 0.3, 37.92], [-2.03, 0.45, 37.72], [-4.03, 1.87, 36.74], [-7.58, 4.36, 36.66], [-7.58, 1.65, 36.52], [-4.03, 4.59, 36.44], [-2.03, 3.17, 35.46], [-2.26, 0.03, 35.25], [-6.1, 0.03, 35.26], [-4.0, 3.01, 35.26], [-0.17, 3.01, 35.26], [-5.87, 3.17, 35.06], [-0.2, 4.59, 34.08], [-3.74, 1.65, 33.99], [-3.74, 4.36, 33.86], [-0.2, 1.87, 33.78], [-5.87, 0.46, 32.8], [-6.1, 2.75, 32.59], [-2.26, 2.75, 32.6], [-0.17, 0.3, 32.59], [-4.0, 0.3, 32.59], [-2.03, 0.45, 32.39], [-4.06, 1.89, 31.4], [-7.52, 4.35, 31.35], [-7.55, 1.65, 31.17], [-4.08, 4.59, 31.09], [-2.02, 3.15, 30.24], [-2.26, 0.01, 29.95], [-6.05, 0.0, 30.05], [-3.95, 2.96, 29.8], [-0.19, 2.99, 29.88], [-5.87, 3.22, 29.54], [-0.29, 4.63, 28.83], [-3.76, 1.54, 28.69], [-3.56, 4.29, 28.48], [-0.18, 1.86, 28.37], [-5.85, 0.15, 27.35], [-6.38, 2.83, 27.05], [-2.04, 2.47, 26.04], [-7.65, 0.17, 27.35], [-4.12, 0.26, 27.56], [-0.23, 1.35, 25.96], [-3.2, 0.58, 26.13], [-0.21, 4.13, 26.26]], "largest_force_eV_per_A": 0.043}, "notes_on_the_results": {"warnings": ["BiAlO₃'s bare levels, and so the dipole, are those of its partly filled plane, and may be far from a real surface's. So may the line-up, where the crystals hardly bond.", "The joined cell has rearranged, moving an atom of O in BiAlO₃ by 2.3 Å, and another search could end elsewhere.", "Alone, the slab of BiAlO₃ has rearranged, moving an atom of O by 2.3 Å, much as in the joined cell. Its bare levels are that slab's, and the work is measured against it.", "The comparison with measurements had no search of the whole zone, and took every spin–orbit shift from r²SCAN, so it doesn't test how the edges of BiAlO₃ are found here.", "Another pair of endings ties with the first, in this ranking or in the potential's alone, so its values could have come first."], "why_null": "Values of work_of_separation_J_per_m2, interface_dipole_eV and other_endings that aren't known to be sound are left out."}, "run_times": ["structure search with the learned potential PET-MAD and D3 (130 atoms): 589 s on 16 vCPUs (AMD EPYC).", "r²SCAN+rVV10 potentials and edges of a bulk crystal in our DFT code, 2 runs (3 to 10 atoms): 5 to 9 s each on 16 vCPUs (AMD EPYC, Intel Xeon).", "HSE06 band edges of a bulk crystal in our DFT code, 2 runs (3 to 10 atoms): 5 to 10 s each on 16 vCPUs (AMD EPYC, Intel Xeon).", "r²SCAN+rVV10 relaxation of a slab in our DFT code, 7 runs (60 to 130 atoms): 43 to 344 s each on 16 vCPUs (AMD EPYC, Intel Xeon).", "r²SCAN+rVV10 single point of a slab in our DFT code, 7 runs (60 to 130 atoms): 35 to 194 s each on 16 vCPUs (AMD EPYC, Intel Xeon).", "HSE06 band edges of CaF₂, at listed points and over the zone, in our DFT code (3 atoms): 7 s on 16 vCPUs (AMD EPYC).", "HSE06 band edges of BiAlO₃, at listed points and over the zone, in our DFT code (10 atoms): 27 s on 16 vCPUs (AMD EPYC).", "HSE06 band edges of BiAlO₃ over the zone, without and with spin–orbit coupling, each started from r²SCAN, in our DFT code (10 atoms): 549 s on 16 vCPUs (Intel Xeon)."]}